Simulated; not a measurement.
{"formula": "Ba3MgGe2O8", "space_group": "P-3", "property": "elastic stiffness", "method": {"name": "r²SCAN, from the stresses under strains of about 1% with the atoms relaxed, at 0 K", "program": "dft", "known_error": "In our tests of r²SCAN on semiconductors and insulators without moments, the bulk modulus was typically 6% from the measured one (167 crystals), and the shear modulus 4%, mostly too high (57)."}, "notes": ["The constants are the independent ones, in Voigt's notation, with x along a and y in the plane of a and b.", "The first three moduli are a polycrystal's, as Hill's means of Reuss's and Voigt's bounds, and they give the sound speeds and the Debye temperature. The hydrostatic bulk modulus is a single crystal's, in the limit of zero pressure. The minimum conductivity is Cahill's estimate of what vibrations alone would carry in the same solid fully disordered, at high temperature, and isn't the crystal's.", "An elastically stable crystal can still have unstable vibrations.", "The remaining notes are on the crystal's structure and ground state.", "The gap in r²SCAN is typically 20 to 30% too narrow, by our tests."], "structure": {"cell": {"a": 9.929, "c": 7.373}, "sites": [["Ba", "1a", 0, 0, 0], ["Ba", "2d", "1/3", "2/3", 0.0035], ["Ba", "6g", 0.0022, 0.3342, 0.6679], ["Mg", "1b", 0, 0, 0.5], ["Mg", "2d", "1/3", "2/3", 0.5148], ["Ge", "6g", 0.008, 0.3374, 0.2316], ["O", "6g", 0.0015, 0.8323, 0.677], ["O", "6g", 0.056, 0.3592, 0.0046], ["O", "6g", 0.162, 0.4964, 0.3491], ["O", "6g", 0.1633, 0.665, 0.699]], "relaxed_in": "r²SCAN", "starting_structure": "a guess, made by putting other elements into another crystal's structure, and relaxing or resizing it with learned potentials"}, "values": {"bulk_modulus_GPa": 91.3, "shear_modulus_GPa": 51.5, "young_modulus_GPa": 130, "poisson_ratio": 0.26, "elastically_stable": true, "elastic_constants_GPa": {"C11": 171, "C12": 62.7, "C13": 37.8, "C33": 203, "C44": 38.9, "C14": 0.9, "C15": 3.5}, "density_g_per_cm3": 5.62, "hydrostatic_bulk_modulus_GPa": 91.3, "bulk_modulus_bounds_GPa": [91.3, 91.3], "shear_modulus_bounds_GPa": [49.4, 53.6], "universal_anisotropy_index": 0.42, "bulk_over_shear_modulus": 1.77, "young_moduli_along_x_y_z_GPa": [145, 145, 191], "linear_compressibilities_along_x_y_z_per_TPa": [3.7, 3.7, 3.54], "longitudinal_sound_speed_km_per_s": 5.34, "transverse_sound_speed_km_per_s": 3.03, "mean_sound_speed_km_per_s": 3.37, "debye_temperature_K": 407, "minimum_lattice_thermal_conductivity_W_per_m_K": 1.0}, "ground_state": {"method": "r²SCAN", "program": "dft", "energy_above_hull_meV_per_atom": 6, "magnetic_order": "none"}, "run_times": {"this_property": ["r²SCAN relaxation in a fixed cell for the elastic constants, 5 runs (42 atoms, 36 k-points): from 25 s (1 step) to 84 s (4 steps) on 16 vCPUs (Intel Xeon), summing to 4.1 min."]}}